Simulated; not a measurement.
{"step": "Me-amd* → CH3NC(CH2)NCH3* + H*", "abbreviations": {"Me-amd": "N,N'-dimethylacetamidinate, C4H9N2"}, "face": "IrSi(011)", "method": "r²SCAN+rVV10 single points in two plane-wave PAW programs, our DFT code and VASP 6.6.1 (at 600 eV, mostly on its GW or hard potentials, with real-space projectors and from a rough start in RPBE), on a saddle and the minima on its two sides, as rev-vdW-DF2 made them from a learned potential's path. They share the slab of 96 atoms, the k-mesh and the smearing. Both values are without spin, so that they can be compared. rev-vdW-DF2 found no moment at the saddle, though r²SCAN may have a lower, magnetic state. The minima needn't be the lowest states of the reactants and products, and a star marks what is adsorbed. This tests the programs, and says nothing of the functional's own error.", "bonded": {"before": "N to 1 Si (×2)", "top": "N to 1 Si (×2); H to 1 Ir", "after": "N to 1 Si (×2); H to 1 Ir"}, "top_above_the_minimum_before_it_eV": {"our DFT code": 0.548, "VASP": 0.541, "difference": "0.007 eV, 1.3% of their mean size"}, "top_above_the_minimum_after_it_eV": {"our DFT code": 0.529, "VASP": 0.528, "difference": "0.001 eV, 0.2% of their mean size"}, "run_times": ["r²SCAN+rVV10 single point on a slab in our DFT code, with a search for lower electronic states, 3 runs (111 atoms): 159 to 428 s each on 16 vCPUs (AMD EPYC, Intel Xeon)."]}